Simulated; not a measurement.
{"material": "P-3m1 HfTe₂(0001) on P4/ncc Sr₃SiO₅(100)", "family": "metals on semiconductors and insulators", "design": {"substrate": "Sr3SiO5", "film": "HfTe2", "fit": 1}, "method": "One abrupt interface between two stoichiometric slabs in vacuum, at 0 K, with the film strained to the substrate. Indices are on the axes of each space group's standard setting. Each crystal was relaxed beforehand in r²SCAN+rVV10 in VASP. The learned potential PET-MAD ranked its faces and endings, and with D3 chose the arrangement, and but for magnetic metals and some other magnets set the film's thinning and inner displacements and each slab's far face, which DFT holds as they are. r²SCAN+rVV10 in our DFT code (PAW, 480 eV, dipole correction) relaxed up to 6 Å on each side of the interface, and the same atoms of each slab alone, for up to three pairs of endings. The values are those of the pair with the highest work of separation less the cost of its two cuts, which is the potential's less what the bare slabs gain in DFT. Band edges are those of the unstrained bulk crystals in HSE06, plus any spin–orbit shift from r²SCAN in VASP, lined up by the atoms' potentials in each slab's middle, and followed to the interface along any field there.", "check_against_measurements": {"summary": "The barriers were compared with published measurements on 249 pairs, whatever face was measured and with a pair's two barriers related by its measured gap, and were 0.45 eV off for electrons and 0.53 for holes (root mean square), with the largest misses on wide gaps. Their differences between two substrates under one metal beat predicting none, though for electrons only narrowly without the gaps of over 5 eV, but those between two metals on one substrate didn't: they were 0.44 eV off against 0.38, though 70% of those measured at 0.2 eV or more had the right sign. The works were compared with those of 62 pairs, mostly from liquid drops on ceramics or glass and then raised by 28% (the median by which the solid metals' calculated surface energies exceed their liquids' measured surface tensions), and were 0.76 J/m² too high on average, most of all on nitrides, SiC and diamond, and their differences were worse than predicting none (1.04 against 0.54 J/m²). The dipole is unchecked. Where two metals' barriers were calculated to differ by 0.65 eV or more, the measured difference was typically a third of that, so a ranking of metals is the calculation's, and may not hold in real contacts. The 25 electron barriers that were calculated at 0.6 eV or less, with 1.5 eV or more for holes, were 0.5 eV too low on average. About a fifth of the library was added after this comparison: most of its magnets, ordered alloys and semimetals, every crystal of over 24 atoms, and those with Pr, Nd or a noble gas. Eleven electron barriers with those metals, seven of them Cr's, were then 0.77 eV off, or 0.43 without Cr on BN, which was 2.2 eV too low. Three more were stopped unfinished.", "properties": {"electron barrier": {"bar": "missed, with an error in a change of substrate of 0.63 eV, against a bar of 0.40 and 1.31 for predicting no change", "least_change_taken_as_resolved": "0.65 eV"}, "hole barrier": {"bar": "missed, with an error in a change of substrate of 0.80 eV, against a bar of 0.40 and 1.71 for predicting no change", "least_change_taken_as_resolved": "0.8 eV"}}, "failed": {"a barrier's change between two metals on one substrate": "an error of 0.44 eV, against a bar of 0.40 and 0.38 for predicting no change", "work of separation": "an error in a change of 1.04 J/m², against a bar of 0.45 and 0.54 for predicting no change"}}, "known_limit": "Against measurements of liquid metals on crystals with a gap, this method's works of separation did worse than predicting no change. They are those of ideal, clean faces, and can be many times the measured ones, above all on diamond, SiC and nitrides.", "warnings": ["Only those faces of Sr₃SiO₅ that have small cells were tried, so it may have one of lower energy.", "Nothing tests how far the two crystals would react in time, or whether this interface could be grown. Other faces, endings or oxygen contents can give very different values."], "caution": "Some of these results are doubtful; see the notes after them.", "substrate": {"formula": "Sr3SiO5", "space_group": "P4/ncc", "lattice_lengths_A": [6.902, 6.902, 10.787], "face": "(100)", "cells_in_the_ending": 1, "outer_planes_before_relaxing": "Sr₂O₂, O₂ at 0.6 Å, Sr₂Si₂O₂ at 1.3 Å, O₂ at 2.0 Å", "on_the_relaxed_bare_face": "each element's outermost atom lies at a depth of 0.0 Å for Sr, 0.3 Å for O and 1.2 Å for Si", "hse06_gap_eV": 5.61, "r2scan_rvv10_gap_without_spin_orbit_coupling_eV": 4.64, "spin_orbit_coupling_included": true, "bare_ionisation_energy_eV": 4.44, "bare_electron_affinity_eV": -1.17}, "film": {"formula": "HfTe2", "space_group": "P-3m1", "lattice_lengths_A": [3.964, 3.964, 6.768], "face": "(0001)", "cells_in_the_ending": 1, "outer_planes_before_relaxing": "Te, Hf at 1.7 Å", "on_the_relaxed_bare_face": "each element's outermost atom lies at a depth of 0.0 Å for Te and 1.8 Å for Hf", "note": "The lattice lengths are the unstrained crystal's, and the bare levels the strained film's.", "bare_work_function_eV": 4.82}, "fit": "11 cells of HfTe₂(0001) on 2 of Sr₃SiO₅(100), with [5-4-10] along [001], in 148.9 Å² and 282 atoms; the film is strained by +3.9% and −4.3% in the plane and +0.4% along its normal", "values": {"electron_barrier_eV": 4.74, "hole_barrier_eV": 0.87, "work_of_separation_J_per_m2": 0.34, "shortest_distance_across_A": 3.26, "interface_dipole_eV": 1.26}, "standard_errors": {}, "definitions": {"electron_barrier_eV": "The substrate's conduction edge less the Fermi level.", "hole_barrier_eV": "The Fermi level less the substrate's valence edge.", "work_of_separation_J_per_m2": "The energy to part the interface into two relaxed slabs, with the film still strained.", "shortest_distance_across_A": "The shortest distance between an atom of the substrate and one of the film.", "interface_dipole_eV": "How far joining raises the film's levels against the substrate's, from where a common vacuum level puts them."}, "search": ["the learned potential PET-MAD, with D3's dispersion, relaxed 64 placings of 3 pairs of endings, and has a work of separation of 0.53 J/m² for this one", "Sr₃SiO₅ ends, before relaxing and in one cell of its face, in Sr₂O₂, O₂ at 0.6 Å, Sr₂Si₂O₂ at 1.3 Å, O₂ at 2.0 Å", "HfTe₂ ends, before relaxing and in one cell of its face, in Te, Hf at 1.7 Å"], "other_endings": ["in the same DFT with Sr₃SiO₅ ending in Sr₂, O₂ at 1.1 Å, O₂ at 1.4 Å, Sr₂Si₂O₂ at 2.2 Å, which ranks 0.03 J/m² behind: electron barrier 4.95 eV, hole barrier 0.66 eV, dipole +2.75 eV and work of separation 0.37 J/m², with a bare ionisation energy of 2.74 eV for Sr₃SiO₅ and Te–Sr nearest across (its joined cell's furthest atom, of O, moved 0.43 Å; less sure, for charge in r²SCAN's own bands and states deep in a bare slab's gap)", "in the same DFT with Sr₃SiO₅ ending in Sr, SrO₂ at 1.0 Å, O₂ at 1.4 Å, Sr₂Si₂O₂ at 2.2 Å (the cut goes through a plane of Sr₂O₂, and leaves it partly filled, with Sr), which ranks 0.04 J/m² behind: electron barrier 4.85 eV, hole barrier 0.76 eV, dipole +1.92 eV and work of separation 0.34 J/m², with a bare ionisation energy of 3.67 eV for Sr₃SiO₅ and Te–Sr nearest across (its joined cell's furthest atom, of O, moved 0.48 Å; less sure, for charge in r²SCAN's own bands and states deep in a bare slab's gap)"], "bonding": "shortest distance across 3.26 Å (Te–Sr, the film's atom first); contacts within 1.17 times their covalent radii and 0.7 Å of both atoms' shortest: Te–Sr 6.0 per nm² at 3.26–3.86 Å", "structure": {"cell_A": [[0.0, 10.787, 0.0], [-13.805, 0.0, 0.0], [0.0, 0.0, 46.08]], "symbols": "Sr Sr O O O O Sr Sr Si Si O O O O O O Sr Sr Sr Sr O O O O Sr Sr Si Si O O O O O O Sr Sr Sr Sr O O O O Sr Sr Si Si O O O O O O Sr Sr Sr Sr O O O O Sr Sr Si Si O O O O O O Sr Sr Sr Sr O O O O Sr Sr Si Si O O O O O O Sr Sr Sr Sr O O O O Sr Sr Si Si O O O O O O Sr Sr Sr Sr O O O O Sr Sr Si Si O O O O O O Sr Sr Sr Sr O O O O Sr Sr Si Si O O O O O O Sr Sr Sr Sr O O O O Sr Sr Si Si O O O O O O Sr Sr Sr Sr O O O O Sr Sr Si Si O O O O O O Sr Sr Sr Sr O O O O Sr Sr Si Si O O O O O O Sr Sr Sr Sr O O O O Sr Sr Si Si O O O O O O Sr Sr Te Hf Te Te Hf Te Te Hf Te Te Hf Te Te Hf Te Te Hf Te Te Hf Te Te Hf Te Te Hf Te Te Hf Te Te Hf Te Te Hf Te Te Hf Te Te Hf Te Te Hf Te Te Hf Te Te Hf Te Te Hf Te Te Hf Te Te Hf Te Te Hf Te Te Hf Te", "substrate_atoms": 216, "positions_from_the_learned_potential_A": [[-4.73, 7.72, 6.63], [-2.17, 2.33, 6.63], [-2.45, 6.37, 7.07], [-4.45, 0.98, 7.07], [-4.87, 5.18, 6.99], [-2.03, 10.57, 6.99], [-6.69, 10.76, 7.96], [-7.12, 5.36, 7.96], [-3.38, 0.04, 7.86], [-3.52, 5.43, 7.86], [-6.63, 7.84, 7.88], [-7.18, 2.45, 7.88], [-2.78, 4.04, 8.31], [-4.12, 9.43, 8.31], [-3.98, 6.36, 9.14], [-2.92, 0.96, 9.14], [-4.86, 2.69, 9.0], [-2.04, 8.09, 9.0], [-5.47, 8.1, 10.05], [-1.42, 2.7, 10.05], [-6.21, 4.36, 10.21], [-0.69, 9.76, 10.21], [-1.07, 6.32, 10.49], [-5.83, 0.92, 10.49], [-3.45, 0.06, 11.36], [-3.45, 5.46, 11.36], [-6.91, 10.77, 11.28], [-6.89, 5.38, 11.28], [-3.49, 3.02, 11.35], [-3.41, 8.41, 11.35], [-5.83, 6.39, 12.02], [-1.08, 0.99, 12.02], [-0.72, 4.4, 12.37], [-6.18, 9.79, 12.37], [-5.62, 2.7, 12.57], [-1.28, 8.09, 12.57], [-4.73, 8.09, 13.46], [-2.17, 2.7, 13.46], [-2.73, 6.39, 13.67], [-4.18, 0.99, 13.67], [-4.53, 4.4, 14.02], [-2.38, 9.79, 14.02], [-6.9, 10.71, 14.74], [-6.9, 5.32, 14.74], [-3.45, 0.0, 14.74], [-3.45, 5.39, 14.74], [-6.9, 7.81, 14.74], [-6.9, 2.42, 14.74], [-2.38, 4.4, 15.47], [-4.53, 9.79, 15.47], [-4.18, 6.39, 15.82], [-2.73, 0.99, 15.82], [-4.73, 2.7, 16.02], [-2.17, 8.09, 16.02], [-5.62, 8.09, 16.91], [-1.28, 2.7, 16.91], [-6.18, 4.4, 17.12], [-0.72, 9.79, 17.12], [-1.08, 6.39, 17.47], [-5.83, 0.99, 17.47], [-3.45, 0.08, 18.19], [-3.45, 5.47, 18.19], [-6.9, 0.0, 18.19], [-6.9, 5.39, 18.19], [-3.45, 2.98, 18.19], [-3.45, 8.37, 18.19], [-5.83, 6.39, 18.92], [-1.08, 0.99, 18.92], [-0.72, 4.4, 19.27], [-6.18, 9.79, 19.27], [-5.62, 2.7, 19.47], [-1.28, 8.09, 19.47], [-4.73, 8.09, 20.37], [-2.17, 2.7, 20.37], [-2.73, 6.39, 20.57], [-4.18, 0.99, 20.57], [-4.53, 4.4, 20.92], [-2.38, 9.79, 20.92], [-6.89, 10.71, 21.59], [-6.92, 5.33, 21.59], [-3.45, 0.01, 21.66], [-3.45, 5.4, 21.66], [-6.87, 7.77, 21.54], [-6.93, 2.37, 21.54], [-2.36, 4.43, 22.4], [-4.54, 9.84, 22.41], [-4.12, 6.4, 22.75], [-2.78, 1.02, 22.74], [-4.87, 2.7, 22.9], [-2.02, 8.09, 22.92], [-5.46, 8.07, 23.97], [-1.43, 2.68, 24.0], [-6.4, 4.4, 23.77], [-0.49, 9.83, 23.76], [-0.71, 6.74, 24.63], [-6.19, 1.33, 24.56], [-3.69, 0.04, 25.04], [-3.22, 5.45, 25.1], [-6.96, 10.75, 25.03], [-6.85, 5.37, 25.01], [-3.74, 3.01, 25.04], [-3.18, 8.39, 25.04], [-5.51, 5.75, 25.84], [-1.42, 0.33, 25.84], [-0.99, 4.39, 25.86], [-5.92, 9.8, 25.84], [-5.68, 3.08, 26.3], [-1.29, 8.48, 26.38], [-11.63, 7.72, 6.63], [-9.08, 2.33, 6.63], [-9.35, 6.37, 7.07], [-11.35, 0.98, 7.07], [-11.77, 5.18, 6.99], [-8.93, 10.57, 6.99], [-13.59, 10.76, 7.96], [-0.21, 5.36, 7.96], [-10.28, 0.04, 7.86], [-10.42, 5.43, 7.86], [-13.53, 7.84, 7.88], [-0.27, 2.45, 7.88], [-9.69, 4.04, 8.31], [-11.02, 9.43, 8.31], [-10.88, 6.36, 9.14], [-9.83, 0.96, 9.14], [-11.76, 2.69, 9.0], [-8.94, 8.09, 9.0], [-12.38, 8.1, 10.05], [-8.33, 2.7, 10.05], [-13.11, 4.36, 10.21], [-7.6, 9.76, 10.21], [-7.97, 6.32, 10.49], [-12.74, 0.92, 10.49], [-10.36, 0.06, 11.36], [-10.35, 5.46, 11.36], [-0.01, 10.77, 11.28], [-13.79, 5.38, 11.28], [-10.39, 3.02, 11.35], [-10.32, 8.41, 11.35], [-12.73, 6.39, 12.02], [-7.98, 0.99, 12.02], [-7.63, 4.4, 12.37], [-13.08, 9.79, 12.37], [-12.53, 2.7, 12.57], [-8.18, 8.09, 12.57], [-11.63, 8.09, 13.46], [-9.07, 2.7, 13.46], [-9.63, 6.39, 13.67], [-11.08, 0.99, 13.67], [-11.43, 4.4, 14.02], [-9.28, 9.79, 14.02], [0.0, 10.71, 14.74], [0.0, 5.32, 14.74], [-10.35, 0.0, 14.74], [-10.35, 5.39, 14.74], [0.0, 7.81, 14.74], [0.0, 2.42, 14.74], [-9.28, 4.4, 15.47], [-11.43, 9.79, 15.47], [-11.08, 6.39, 15.82], [-9.63, 0.99, 15.82], [-11.63, 2.7, 16.02], [-9.07, 8.09, 16.02], [-12.53, 8.09, 16.91], [-8.18, 2.7, 16.91], [-13.08, 4.4, 17.12], [-7.63, 9.79, 17.12], [-7.98, 6.39, 17.47], [-12.73, 0.99, 17.47], [-10.35, 0.08, 18.19], [-10.35, 5.47, 18.19], [0.0, 0.0, 18.19], [0.0, 5.39, 18.19], [-10.35, 2.98, 18.19], [-10.35, 8.37, 18.19], [-12.73, 6.39, 18.92], [-7.98, 0.99, 18.92], [-7.63, 4.4, 19.27], [-13.08, 9.79, 19.27], [-12.53, 2.7, 19.47], [-8.18, 8.09, 19.47], [-11.63, 8.09, 20.37], [-9.07, 2.7, 20.37], [-9.63, 6.39, 20.57], [-11.08, 0.99, 20.57], [-11.43, 4.4, 20.92], [-9.28, 9.79, 20.92], [-13.79, 10.72, 21.58], [-0.01, 5.31, 21.59], [-10.36, 0.0, 21.66], [-10.35, 5.4, 21.66], [-13.78, 7.76, 21.55], [-0.03, 2.38, 21.55], [-9.27, 4.43, 22.4], [-11.44, 9.82, 22.39], [-11.03, 6.41, 22.74], [-9.69, 1.01, 22.75], [-11.78, 2.7, 22.92], [-8.95, 8.1, 22.88], [-12.39, 8.08, 23.98], [-8.34, 2.68, 23.98], [-13.3, 4.44, 23.78], [-7.41, 9.8, 23.77], [-7.63, 6.71, 24.5], [-13.06, 1.33, 24.61], [-10.59, 0.02, 25.1], [-10.13, 5.44, 25.07], [-0.06, 10.76, 25.04], [-13.75, 5.35, 25.06], [-10.6, 2.99, 25.04], [-10.09, 8.37, 25.04], [-12.4, 5.65, 25.92], [-8.3, 0.28, 25.88], [-7.88, 4.43, 25.86], [-12.87, 9.78, 25.88], [-12.48, 3.07, 26.37], [-8.11, 8.42, 26.25], [-11.18, 7.21, 39.45], [-9.03, 6.54, 37.69], [-9.41, 8.83, 35.94], [-11.0, 7.16, 32.64], [-8.85, 6.46, 30.9], [-9.29, 8.8, 29.23], [-13.69, 10.16, 39.45], [-11.54, 9.48, 37.69], [-11.92, 0.98, 35.94], [-13.55, 10.12, 32.66], [-11.43, 9.45, 30.94], [-11.74, 0.91, 29.1], [-12.44, 3.29, 39.45], [-10.29, 2.62, 37.69], [-10.66, 4.9, 35.94], [-12.24, 3.23, 32.63], [-10.1, 2.58, 30.86], [-10.49, 4.86, 29.09], [-3.65, 9.18, 39.45], [-1.5, 8.5, 37.69], [-1.88, 10.79, 35.94], [-3.48, 9.09, 32.65], [-1.34, 8.45, 30.87], [-1.72, 10.75, 29.14], [-2.4, 2.31, 39.45], [-0.25, 1.64, 37.69], [-0.62, 3.92, 35.94], [-2.22, 2.26, 32.64], [-0.08, 1.6, 30.89], [-0.48, 3.9, 29.16], [-1.14, 6.23, 39.45], [-12.8, 5.56, 37.69], [-13.18, 7.84, 35.94], [-0.95, 6.21, 32.65], [-12.61, 5.5, 30.89], [-12.98, 7.78, 29.14], [-7.42, 8.19, 39.45], [-5.27, 7.52, 37.69], [-5.64, 9.81, 35.94], [-7.25, 8.15, 32.63], [-5.14, 7.49, 30.86], [-5.47, 9.77, 29.11], [-6.16, 1.33, 39.45], [-4.01, 0.66, 37.69], [-4.39, 2.94, 35.94], [-5.98, 1.31, 32.66], [-3.85, 0.55, 30.92], [-4.15, 2.89, 29.21], [-4.91, 5.25, 39.45], [-2.76, 4.58, 37.69], [-3.14, 6.86, 35.94], [-4.74, 5.23, 32.63], [-2.56, 4.58, 30.93], [-2.98, 6.81, 29.09], [-9.93, 0.35, 39.45], [-7.78, 10.46, 37.69], [-8.15, 1.96, 35.94], [-9.75, 0.32, 32.62], [-7.56, 10.47, 30.9], [-7.96, 1.92, 29.1], [-8.67, 4.27, 39.45], [-6.52, 3.6, 37.69], [-6.9, 5.88, 35.94], [-8.5, 4.21, 32.65], [-6.37, 3.58, 30.88], [-6.74, 5.83, 29.09]], "relaxed_positions_A": [[-4.73, 7.72, 6.63], [-2.17, 2.33, 6.63], [-2.45, 6.37, 7.07], [-4.45, 0.98, 7.07], [-4.87, 5.18, 6.99], [-2.03, 10.57, 6.99], [-6.69, 10.76, 7.96], [-7.12, 5.36, 7.96], [-3.38, 0.04, 7.86], [-3.52, 5.43, 7.86], [-6.63, 7.84, 7.88], [-7.18, 2.45, 7.88], [-2.78, 4.04, 8.31], [-4.12, 9.43, 8.31], [-3.98, 6.36, 9.14], [-2.92, 0.96, 9.14], [-4.86, 2.69, 9.0], [-2.04, 8.09, 9.0], [-5.47, 8.1, 10.05], [-1.42, 2.7, 10.05], [-6.21, 4.36, 10.21], [-0.69, 9.76, 10.21], [-1.07, 6.32, 10.49], [-5.83, 0.92, 10.49], [-3.45, 0.06, 11.36], [-3.45, 5.46, 11.36], [-6.91, 10.77, 11.28], [-6.89, 5.38, 11.28], [-3.49, 3.02, 11.35], [-3.41, 8.41, 11.35], [-5.83, 6.39, 12.02], [-1.08, 0.99, 12.02], [-0.72, 4.4, 12.37], [-6.18, 9.79, 12.37], [-5.62, 2.7, 12.57], [-1.28, 8.09, 12.57], [-4.73, 8.09, 13.46], [-2.17, 2.7, 13.46], [-2.73, 6.39, 13.67], [-4.18, 0.99, 13.67], [-4.53, 4.4, 14.02], [-2.38, 9.79, 14.02], [-6.9, 10.71, 14.74], [-6.9, 5.32, 14.74], [-3.45, 0.0, 14.74], [-3.45, 5.39, 14.74], [-6.9, 7.81, 14.74], [-6.9, 2.42, 14.74], [-2.38, 4.4, 15.47], [-4.53, 9.79, 15.47], [-4.18, 6.39, 15.82], [-2.73, 0.99, 15.82], [-4.73, 2.7, 16.02], [-2.17, 8.09, 16.02], [-5.62, 8.09, 16.91], [-1.28, 2.7, 16.91], [-6.18, 4.4, 17.12], [-0.72, 9.79, 17.12], [-1.08, 6.39, 17.47], [-5.83, 0.99, 17.47], [-3.45, 0.08, 18.19], [-3.45, 5.47, 18.19], [-6.9, 0.0, 18.19], [-6.9, 5.39, 18.19], [-3.45, 2.98, 18.19], [-3.45, 8.37, 18.19], [-5.83, 6.39, 18.92], [-1.08, 0.99, 18.92], [-0.72, 4.4, 19.27], [-6.18, 9.79, 19.27], [-5.62, 2.7, 19.47], [-1.28, 8.09, 19.47], [-4.73, 8.09, 20.37], [-2.17, 2.7, 20.37], [-2.73, 6.39, 20.57], [-4.18, 0.99, 20.57], [-4.53, 4.4, 20.92], [-2.38, 9.79, 20.92], [-6.9, 10.71, 21.59], [-6.91, 5.32, 21.59], [-3.44, 0.01, 21.65], [-3.45, 5.4, 21.66], [-6.87, 7.79, 21.57], [-6.94, 2.38, 21.57], [-2.37, 4.46, 22.43], [-4.53, 9.86, 22.43], [-4.14, 6.41, 22.73], [-2.75, 1.03, 22.72], [-4.87, 2.69, 22.88], [-2.02, 8.09, 22.91], [-5.47, 8.08, 23.95], [-1.41, 2.68, 23.98], [-6.38, 4.38, 23.81], [-0.51, 9.82, 23.79], [-0.69, 6.73, 24.62], [-6.22, 1.33, 24.56], [-3.67, 0.05, 24.99], [-3.23, 5.43, 25.02], [-6.96, 10.75, 25.05], [-6.85, 5.37, 25.03], [-3.73, 2.97, 25.03], [-3.19, 8.38, 25.03], [-5.51, 5.71, 25.89], [-1.41, 0.3, 25.88], [-1.01, 4.4, 25.88], [-5.89, 9.82, 25.86], [-5.69, 3.07, 26.26], [-1.29, 8.47, 26.34], [-11.63, 7.72, 6.63], [-9.08, 2.33, 6.63], [-9.35, 6.37, 7.07], [-11.35, 0.98, 7.07], [-11.77, 5.18, 6.99], [-8.93, 10.57, 6.99], [-13.59, 10.76, 7.96], [-0.21, 5.36, 7.96], [-10.28, 0.04, 7.86], [-10.42, 5.43, 7.86], [-13.53, 7.84, 7.88], [-0.27, 2.45, 7.88], [-9.69, 4.04, 8.31], [-11.02, 9.43, 8.31], [-10.88, 6.36, 9.14], [-9.83, 0.96, 9.14], [-11.76, 2.69, 9.0], [-8.94, 8.09, 9.0], [-12.38, 8.1, 10.05], [-8.33, 2.7, 10.05], [-13.11, 4.36, 10.21], [-7.6, 9.76, 10.21], [-7.97, 6.32, 10.49], [-12.74, 0.92, 10.49], [-10.36, 0.06, 11.36], [-10.35, 5.46, 11.36], [-0.01, 10.77, 11.28], [-13.79, 5.38, 11.28], [-10.39, 3.02, 11.35], [-10.32, 8.41, 11.35], [-12.73, 6.39, 12.02], [-7.98, 0.99, 12.02], [-7.63, 4.4, 12.37], [-13.08, 9.79, 12.37], [-12.53, 2.7, 12.57], [-8.18, 8.09, 12.57], [-11.63, 8.09, 13.46], [-9.07, 2.7, 13.46], [-9.63, 6.39, 13.67], [-11.08, 0.99, 13.67], [-11.43, 4.4, 14.02], [-9.28, 9.79, 14.02], [0.0, 10.71, 14.74], [0.0, 5.32, 14.74], [-10.35, 0.0, 14.74], [-10.35, 5.39, 14.74], [0.0, 7.81, 14.74], [0.0, 2.42, 14.74], [-9.28, 4.4, 15.47], [-11.43, 9.79, 15.47], [-11.08, 6.39, 15.82], [-9.63, 0.99, 15.82], [-11.63, 2.7, 16.02], [-9.07, 8.09, 16.02], [-12.53, 8.09, 16.91], [-8.18, 2.7, 16.91], [-13.08, 4.4, 17.12], [-7.63, 9.79, 17.12], [-7.98, 6.39, 17.47], [-12.73, 0.99, 17.47], [-10.35, 0.08, 18.19], [-10.35, 5.47, 18.19], [0.0, 0.0, 18.19], [0.0, 5.39, 18.19], [-10.35, 2.98, 18.19], [-10.35, 8.37, 18.19], [-12.73, 6.39, 18.92], [-7.98, 0.99, 18.92], [-7.63, 4.4, 19.27], [-13.08, 9.79, 19.27], [-12.53, 2.7, 19.47], [-8.18, 8.09, 19.47], [-11.63, 8.09, 20.37], [-9.07, 2.7, 20.37], [-9.63, 6.39, 20.57], [-11.08, 0.99, 20.57], [-11.43, 4.4, 20.92], [-9.28, 9.79, 20.92], [-13.8, 10.72, 21.58], [-0.0, 5.31, 21.59], [-10.35, 0.01, 21.66], [-10.36, 5.4, 21.65], [-13.77, 7.77, 21.59], [-0.03, 2.39, 21.58], [-9.27, 4.46, 22.42], [-11.43, 9.84, 22.43], [-11.05, 6.41, 22.73], [-9.66, 1.01, 22.74], [-11.78, 2.7, 22.9], [-8.95, 8.09, 22.87], [-12.4, 8.08, 23.97], [-8.33, 2.69, 23.95], [-13.29, 4.42, 23.81], [-7.43, 9.79, 23.81], [-7.6, 6.71, 24.5], [-13.07, 1.33, 24.6], [-10.57, 0.01, 25.04], [-10.14, 5.45, 25.01], [-0.05, 10.75, 25.06], [-13.75, 5.35, 25.09], [-10.59, 2.98, 25.03], [-10.09, 8.34, 25.03], [-12.4, 5.63, 25.95], [-8.3, 0.26, 25.93], [-7.9, 4.45, 25.88], [-12.84, 9.79, 25.9], [-12.48, 3.06, 26.33], [-8.11, 8.41, 26.22], [-11.19, 7.21, 39.42], [-9.04, 6.54, 37.66], [-9.42, 8.83, 35.91], [-11.01, 7.16, 32.65], [-8.86, 6.47, 30.91], [-9.29, 8.8, 29.24], [-13.7, 10.16, 39.42], [-11.55, 9.48, 37.66], [-11.93, 0.98, 35.91], [-13.55, 10.12, 32.66], [-11.43, 9.45, 30.95], [-11.76, 0.91, 29.13], [-12.45, 3.29, 39.42], [-10.3, 2.62, 37.66], [-10.68, 4.9, 35.91], [-12.25, 3.24, 32.64], [-10.12, 2.58, 30.86], [-10.49, 4.87, 29.11], [-3.66, 9.18, 39.42], [-1.51, 8.5, 37.66], [-1.89, 10.79, 35.91], [-3.49, 9.09, 32.65], [-1.34, 8.46, 30.89], [-1.71, 10.75, 29.15], [-2.41, 2.31, 39.42], [-0.26, 1.64, 37.66], [-0.64, 3.92, 35.91], [-2.24, 2.26, 32.65], [-0.1, 1.62, 30.9], [-0.48, 3.9, 29.17], [-1.15, 6.23, 39.42], [-12.81, 5.56, 37.66], [-13.19, 7.84, 35.91], [-0.96, 6.21, 32.66], [-12.63, 5.51, 30.9], [-12.98, 7.79, 29.15], [-7.43, 8.19, 39.42], [-5.28, 7.52, 37.66], [-5.66, 9.81, 35.91], [-7.26, 8.15, 32.64], [-5.14, 7.5, 30.87], [-5.48, 9.77, 29.12], [-6.17, 1.33, 39.42], [-4.02, 0.66, 37.66], [-4.4, 2.94, 35.91], [-5.99, 1.31, 32.65], [-3.86, 0.56, 30.93], [-4.16, 2.89, 29.21], [-4.92, 5.25, 39.42], [-2.77, 4.58, 37.66], [-3.15, 6.86, 35.91], [-4.76, 5.22, 32.63], [-2.58, 4.57, 30.95], [-2.98, 6.81, 29.12], [-9.94, 0.35, 39.42], [-7.79, 10.46, 37.66], [-8.17, 1.96, 35.91], [-9.76, 0.32, 32.63], [-7.58, 10.46, 30.9], [-7.98, 1.91, 29.1], [-8.68, 4.27, 39.42], [-6.53, 3.6, 37.66], [-6.91, 5.88, 35.91], [-8.51, 4.21, 32.64], [-6.38, 3.57, 30.87], [-6.74, 5.84, 29.1]], "largest_force_eV_per_A": 0.018}, "notes_on_the_results": {"warnings": ["HfTe₂ has few states at its Fermi level, which its faces, strain or doping can therefore move, and it's calculated without spin–orbit coupling."]}, "run_times": ["structure search with the learned potential PET-MAD and D3 (282 atoms): 1,308 s on 16 vCPUs (AMD EPYC).", "r²SCAN+rVV10 potentials and edges of a bulk crystal in our DFT code (36 atoms): 10 s on 16 vCPUs (AMD EPYC).", "HSE06 band edges of a bulk crystal in our DFT code (36 atoms): 8 s on 60 vCPUs (AMD EPYC).", "r²SCAN+rVV10 relaxation of a slab in our DFT code, 7 runs (66 to 282 atoms): 63 to 2,089 s each on 16 vCPUs (AMD EPYC, Intel Xeon).", "r²SCAN+rVV10 single point of a slab in our DFT code, 3 runs (282 atoms): 455 to 705 s each on 60 vCPUs (AMD EPYC, Intel Xeon).", "r²SCAN+rVV10 single point of a slab in our DFT code, 4 runs (66 to 216 atoms): 101 to 600 s each on 16 vCPUs (Intel Xeon)."]}